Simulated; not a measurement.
{"formula": "Li2Ba2USe5", "space_group": "C2/m", "property": "magnetic ordering temperature, exchange couplings and magnons", "method": {"name": "r²SCAN+rVV10 fit to collinear orders' energies, with a classical Monte Carlo", "program": "The DFT code and UppASD 6.0.2", "known_error": "Our tests had too few crystals with such spins to give its error."}, "notes": ["The couplings are from the energies of collinear orders, with the relaxed crystal held. 14 runs were made, in cells of up to 40 atoms. The k-meshes have 18 to 48 points.", "The Curie–Weiss temperature is much rougher than an ordering temperature, and can have the wrong sign where couplings compete.", "With the same couplings, quantum spins S would have mean-field and Curie–Weiss temperatures (S + 1)/S times as large as these classical ones.", "The remaining notes are on the crystal's structure and ground state.", "A partly filled 5f shell has several states in r²SCAN, and a calculation can end in one that is up to 0.1 eV per atom above the lowest, with another gap and another ranking of the magnetic orders.", "The ground state's moments on uranium are the spins alone, without the orbital moments that spin–orbit coupling brings. The real moments on uranium, and their order, may be quite different, or they may vanish.", "r²SCAN puts the filled 5f levels of uranium too high and the empty ones too low, so the real gap may be much wider than r²SCAN's.", "With spin–orbit coupling a gap in r²SCAN+rVV10 is usually too narrow, so it needn't be nearer the real one than the gap without.", "r²SCAN+rVV10 can choose the wrong magnetic order, or give one to a crystal that really has none."], "caution": "Some of these results are doubtful; see the notes after them.", "structure": {"cell": {"a": 14.147, "b": 4.334, "c": 10.089, "beta": 118.52}, "sites": [["Li", "4i", 0.4269, 0, 0.6757], ["Ba", "4i", 0.1703, 0, 0.7186], ["U", "2a", 0, 0, 0], ["Se", "2d", 0, 0.5, 0.5], ["Se", "4i", 0.1585, 0, 0.3006], ["Se", "4i", 0.3917, 0, 0.0645]], "relaxed_in": "r²SCAN+rVV10", "starting_structure": "a guess, made by putting other elements into another crystal's structure, and relaxing or resizing it with learned potentials"}, "values": {"neel_temperature_K": null}, "ground_state": {"method": "r²SCAN+rVV10", "program": "dft", "energy_above_hull_meV_per_atom": 0, "magnetic_order": "antiferromagnetic"}, "notes_on_the_results": {"notes": ["Because of the f moments of U, none of the figures below is given as a value.", "They are fitted to E = −Σ J e·e over pairs of unit vectors, so a positive J favours parallel spins. There are 4 couplings, out to 9.4 Å, which take in those of longer bonds. Of the couplings, 1 is too small to tell from none, and taken as none. The fit misses the energies by 0.08 meV per spin, where those energies span 12 meV per spin. The spins are U 2.0 μB, by the orders' net moments. Spin–orbit coupling is left out, and the functional describes the f moments of U badly, so what follows may be far from the truth.", "The chief couplings in meV, each with the first atom's number of such neighbours and how their spins lie: U–U +5.83 (2 at 4.33 Å, parallel), +0.16 (2 at 8.67 Å, parallel), −0.36 (4 at 9.40 Å, opposed).", "All of one atom's couplings add up to: U +13.4 meV. In such a sum each counts as positive where it favours this order. In the model, parallel spins lie 1.5 meV per spin above this order, with the structure held.", "In the model this order is stable against every small turn, so no spiral, canting or other order lies lower.", "In a classical Monte Carlo (UppASD) it orders at 15 K, against 52 K in mean field. In one direction its order has next to no stiffness, since its layers or chains are hardly coupled or since couplings cancel, and a lone layer or chain of such spins never quite orders. So the Monte Carlo's figure is only an estimate: the temperature at which the order spreads across the finite sample that was simulated, or across one of its layers. Whether and where the real crystal orders would depend on its anisotropy and on quantum fluctuations, which are left out. The Curie–Weiss temperature is +41 K for these classical spins.", "Magnons, by UppASD's linear spin-wave theory without anisotropy: their band is 25 meV wide, and long waves travel at 2.9 km/s in the fastest direction. The long waves' speed in the slowest direction couldn't be settled."]}, "run_times": {"this_property": ["r²SCAN+rVV10 single point, 14 runs (spin-polarised): from 11 s (20 atoms, 36 k-points) to 2.3 min (40 atoms, 18 k-points) on 16 vCPUs, summing to 13 min.", "UppASD, classical Heisenberg Monte Carlo temperature scan with the model's ground state and spin waves (2 spins and 8 couplings per cell, supercells of some thousands of spins): 33 s on 16 vCPUs (AMD EPYC).", "Together these used 3.6 vCPU-hours."]}}